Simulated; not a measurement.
{"material": "I-42d AgInTe₂(110) on Fd-3m C(100)", "family": "junctions of semiconductors and insulators", "design": {"substrate": "C", "film": "AgInTe2", "fit": 1}, "method": "One abrupt interface between two stoichiometric slabs in vacuum, at 0 K, with the film strained to the substrate. Indices are on the axes of each space group's standard setting. Each crystal was relaxed beforehand in r²SCAN+rVV10 in VASP. The learned potential PET-MAD ranked its faces and endings, and with D3 chose the arrangement, and but for magnetic metals and some other magnets set the film's thinning and inner displacements and each slab's far face, which DFT holds as they are. r²SCAN+rVV10 in our DFT code (PAW, 480 eV, dipole correction) relaxed up to 6 Å on each side of the interface, and the same atoms of each slab alone, for up to three pairs of endings. The values are those of the pair with the highest work of separation less the cost of its two cuts, which is the potential's less what the bare slabs gain in DFT. Band edges are those of the unstrained bulk crystals in HSE06, plus any spin–orbit shift from r²SCAN in VASP, lined up by the atoms' potentials in each slab's middle, and followed to the interface along any field there.", "check_against_measurements": {"summary": "The valence offsets were compared with published measurements on 103 pairs, whatever face was measured, and the conduction offsets on 40, many of them derived from measured gaps. They were 0.91 and 0.93 eV off (root mean square). Half of the valence offsets were within 0.38 eV, but 19 missed by over 1 eV, and the worst by 3.9 eV. Sorted afterwards, those with a face that is said to be made neutral by a partly filled plane, or with a warning of a field, did no better than predicting no change, and those with a gap of over 6 eV were about 1.2 eV off. The work and the dipole are unchecked. About a fifth of the library was added after this comparison: most of its magnets, ordered alloys and semimetals, every crystal of over 24 atoms, and those with Pr, Nd or a noble gas.", "properties": {"valence offset": {"bar": "missed, with a mean error in a change of 0.92 eV, against a bar of 0.35 and 1.76 for predicting no change", "least_change_taken_as_resolved": "0.95 eV"}, "conduction offset": {"bar": "missed, with a mean error in a change of 0.70 eV, against a bar of 0.35 and 1.42 for predicting no change", "least_change_taken_as_resolved": "0.95 eV"}}}, "known_limit": "Our DFT code often warns that a k-mesh, which is shifted off Γ, lacks the crystal's symmetry. For 107 bulk crystals with that warning, the HSE06 gaps were within 0.1 eV of VASP's. Its effect on the slabs is untested.", "warnings": ["Nothing tests how far the two crystals would react in time, or whether this interface could be grown. Other faces, endings or oxygen contents can give very different values."], "caution": "Some of these results are doubtful; see the notes after them.", "substrate": {"formula": "C", "space_group": "Fd-3m", "lattice_lengths_A": [3.559, 3.559, 3.559], "face": "(100)", "cells_in_the_ending": 1, "outer_planes_before_relaxing": "C, C at 0.9 Å, C at 1.8 Å, C at 2.7 Å", "hse06_gap_eV": 5.3, "r2scan_rvv10_gap_without_spin_orbit_coupling_eV": 4.34, "spin_orbit_coupling_included": false, "bare_ionisation_energy_eV": 7.17, "bare_electron_affinity_eV": 1.86}, "film": {"formula": "AgInTe2", "space_group": "I-42d", "lattice_lengths_A": [6.496, 6.496, 12.691], "face": "(110)", "cells_in_the_ending": 1, "outer_planes_before_relaxing": "AgInTe₂, AgInTe₂ at 2.3 Å", "on_the_relaxed_bare_face": "each element's outermost atom lies at a depth of 0.0 Å for Te, 1.2 Å for In and 1.2 Å for Ag", "note": "The lattice lengths are the unstrained crystal's, and the bare levels the strained film's.", "hse06_gap_eV": 0.8, "r2scan_rvv10_gap_without_spin_orbit_coupling_eV": 0.55, "spin_orbit_coupling_included": true, "bare_ionisation_energy_eV": 5.23, "bare_electron_affinity_eV": 4.43}, "fit": "1 cell of AgInTe₂(110) on 9 of C(100), with [1-1-1] along [011], in 57.0 Å² and 202 atoms; the film is strained by +1.7% and −3.8% in the plane and +1.1% along its normal", "values": {"valence_offset_eV": 0.56, "conduction_offset_eV": -3.95, "work_of_separation_J_per_m2": 1.77, "shortest_distance_across_A": 2.12, "interface_dipole_eV": -1.37, "alignment": "straddling (type I), with the lower conduction edge in AgInTe₂ and the higher valence edge in AgInTe₂"}, "standard_errors": {}, "definitions": {"valence_offset_eV": "The film's valence edge less the substrate's.", "conduction_offset_eV": "The film's conduction edge less the substrate's.", "work_of_separation_J_per_m2": "The energy to part the interface into two relaxed slabs, with the film still strained.", "shortest_distance_across_A": "The shortest distance between an atom of the substrate and one of the film.", "interface_dipole_eV": "How far joining raises the film's levels against the substrate's, from where a common vacuum level puts them."}, "search": ["the learned potential PET-MAD, with D3's dispersion, relaxed 32 placings, and has a work of separation of 1.76 J/m² for this one", "C ends, before relaxing and in one cell of its face, in C, C at 0.9 Å, C at 1.8 Å, C at 2.7 Å", "AgInTe₂ ends, before relaxing and in one cell of its face, in AgInTe₂, AgInTe₂ at 2.3 Å", "the far face of C, away from the interface, is capped with hydrogen, which the count of atoms includes"], "other_endings": [], "bonding": "shortest distance across 2.12 Å (Ag–C, the film's atom first); contacts within 1.17 times their covalent radii and 0.7 Å of both atoms' shortest: Ag–C 1.8 per nm² at 2.12 Å, Te–C 5.3 per nm² at 2.12–2.24 Å, In–C 3.5 per nm² at 2.16–2.23 Å", "structure": {"cell_A": [[-7.549, 0.0, 0.0], [-2.516, -7.549, 0.0], [0.0, 0.0, 51.2]], "symbols": "C C C C C C C C C C C C C C C C H H C C C C C C C C C C C C C C C C H H C C C C C C C C C C C C C C C C H H C C C C C C C C C C C C C C C C H H C C C C C C C C C C C C C C C C H H C C C C C C C C C C C C C C C C H H C C C C C C C C C C C C C C C C H H C C C C C C C C C C C C C C C C H H C C C C C C C C C C C C C C C C H H Te Ag In Te Te Ag In Te Te Ag In Te Te Ag In Te Te Ag In Te Te Ag In Te Te Ag In Te Te Ag In Te Te Ag In Te Te Ag In Te", "substrate_atoms": 162, "positions_from_the_learned_potential_A": [[-7.4, -3.77, 7.9], [-7.55, -5.03, 8.74], [-6.29, -5.03, 9.63], [-6.29, -3.77, 10.52], [-7.55, -3.78, 11.41], [-7.55, -5.03, 12.29], [-6.29, -5.03, 13.18], [-6.29, -3.77, 14.07], [-7.55, -3.77, 14.96], [-7.55, -5.03, 15.85], [-6.29, -5.03, 16.74], [-6.29, -3.77, 17.62], [-7.55, -3.77, 18.56], [-7.52, -5.02, 19.48], [-6.17, -5.03, 20.28], [-5.71, -3.77, 20.99], [-7.8, -3.77, 6.88], [-6.39, -3.78, 7.65], [-7.4, -1.26, 7.9], [-7.55, -2.52, 8.74], [-6.29, -2.52, 9.63], [-6.29, -1.26, 10.52], [-7.55, -1.26, 11.41], [-7.55, -2.52, 12.29], [-6.29, -2.52, 13.18], [-6.29, -1.26, 14.07], [-7.55, -1.26, 14.96], [-7.55, -2.52, 15.85], [-6.29, -2.52, 16.74], [-6.3, -1.24, 17.64], [-7.55, -1.26, 18.57], [-7.55, -2.52, 19.48], [-6.23, -2.49, 20.38], [-6.26, -1.28, 21.23], [-7.8, -1.26, 6.88], [-6.39, -1.26, 7.65], [-4.88, -3.77, 7.9], [-5.04, -5.03, 8.74], [-3.78, -5.03, 9.63], [-3.77, -3.77, 10.52], [-5.03, -3.78, 11.41], [-5.03, -5.03, 12.29], [-3.77, -5.03, 13.18], [-3.77, -3.77, 14.07], [-5.03, -3.77, 14.96], [-5.03, -5.03, 15.85], [-3.77, -5.03, 16.74], [-3.79, -3.78, 17.61], [-5.03, -3.75, 18.47], [-5.03, -5.04, 19.27], [-3.87, -5.04, 20.25], [-4.3, -3.77, 20.95], [-5.28, -3.77, 6.88], [-3.88, -3.78, 7.65], [-4.88, -1.26, 7.9], [-5.04, -2.52, 8.74], [-3.78, -2.52, 9.63], [-3.77, -1.26, 10.52], [-5.03, -1.26, 11.41], [-5.03, -2.52, 12.29], [-3.77, -2.52, 13.18], [-3.77, -1.26, 14.07], [-5.03, -1.26, 14.96], [-5.03, -2.52, 15.85], [-3.77, -2.52, 16.74], [-3.77, -1.25, 17.61], [-5.03, -1.21, 18.52], [-5.02, -2.43, 19.35], [-3.77, -2.52, 20.26], [-3.23, -1.27, 20.98], [-5.28, -1.26, 6.88], [-3.88, -1.26, 7.65], [-7.4, -6.29, 7.9], [-7.55, -7.55, 8.74], [-6.29, -7.55, 9.63], [-6.29, -6.29, 10.52], [-7.55, -6.29, 11.41], [-5.03, -0.0, 12.29], [-3.77, -0.0, 13.18], [-6.29, -6.29, 14.07], [-7.55, -6.29, 14.96], [-5.03, -0.0, 15.85], [-3.77, -0.0, 16.74], [-6.3, -6.29, 17.61], [-7.54, -6.28, 18.57], [-7.51, -7.52, 19.48], [-6.18, -7.53, 20.29], [-5.8, -6.28, 21.11], [-7.8, -6.29, 6.88], [-6.39, -6.29, 7.65], [-2.37, -3.77, 7.9], [-2.52, -5.03, 8.74], [-8.81, -5.03, 9.63], [-8.81, -3.77, 10.52], [-2.52, -3.78, 11.41], [-2.52, -5.03, 12.29], [-8.81, -5.03, 13.18], [-1.26, -3.77, 14.07], [-2.52, -3.77, 14.96], [-2.52, -5.03, 15.85], [-8.81, -5.03, 16.74], [-8.8, -3.79, 17.64], [-2.53, -3.81, 18.5], [-2.55, -5.04, 19.44], [-8.83, -5.02, 20.42], [-1.34, -3.76, 21.2], [-2.76, -3.77, 6.88], [-1.36, -3.78, 7.65], [-2.37, -1.26, 7.9], [-2.52, -2.52, 8.74], [-1.26, -2.52, 9.63], [-1.26, -1.26, 10.52], [-2.52, -1.26, 11.41], [-2.52, -2.52, 12.29], [-1.26, -2.52, 13.18], [-1.26, -1.26, 14.07], [-2.52, -1.26, 14.96], [-2.52, -2.52, 15.85], [-1.26, -2.52, 16.74], [-1.25, -1.27, 17.63], [-2.52, -1.28, 18.47], [-2.54, -2.6, 19.34], [-1.32, -2.56, 20.36], [-1.82, -1.26, 20.97], [-2.76, -1.26, 6.88], [-1.36, -1.26, 7.65], [-4.88, -6.29, 7.9], [-5.04, -7.55, 8.74], [-3.78, -7.55, 9.63], [-3.77, -6.29, 10.52], [-5.03, -6.29, 11.41], [-2.52, -0.0, 12.29], [-1.26, -0.0, 13.18], [-3.77, -6.29, 14.07], [-5.03, -6.29, 14.96], [-2.52, -0.0, 15.85], [-1.26, -0.0, 16.74], [-3.77, -6.3, 17.61], [-5.04, -6.29, 18.42], [-5.03, -7.53, 19.28], [-3.88, -7.55, 20.28], [-4.23, -6.28, 21.06], [-5.28, -6.29, 6.88], [-3.88, -6.29, 7.65], [-2.37, -6.29, 7.9], [-2.52, -7.55, 8.74], [-8.81, -7.55, 9.63], [-8.81, -6.29, 10.52], [-2.52, -6.29, 11.41], [0.0, 0.0, 12.29], [-6.29, -0.0, 13.18], [-8.81, -6.29, 14.07], [-2.52, -6.29, 14.96], [0.0, 0.0, 15.85], [-6.29, -0.0, 16.74], [-8.81, -6.29, 17.66], [-2.52, -6.3, 18.56], [-0.02, -0.01, 19.48], [-6.31, -0.0, 20.46], [-8.81, -6.27, 21.3], [-2.76, -6.29, 6.88], [-8.91, -6.29, 7.65], [-6.97, -5.49, 43.8], [-4.59, -6.88, 43.03], [-7.43, -2.86, 43.05], [-1.96, -1.7, 44.32], [-3.11, -5.29, 41.41], [-2.69, -2.42, 41.76], [-8.14, -6.48, 41.47], [-5.48, -1.73, 41.42], [-1.87, -1.64, 39.18], [-6.84, -2.63, 39.16], [-4.34, -6.38, 39.15], [-6.94, -5.4, 39.15], [-5.68, -1.62, 36.85], [-8.09, -6.41, 36.84], [-3.08, -2.61, 36.85], [-3.13, -5.42, 36.82], [-6.9, -5.42, 34.54], [-4.32, -6.41, 34.52], [-6.86, -2.61, 34.51], [-1.91, -1.62, 34.51], [-3.16, -5.4, 32.21], [-3.06, -2.63, 32.2], [-8.11, -6.39, 32.21], [-5.64, -1.65, 32.18], [-1.87, -1.64, 29.9], [-6.84, -2.63, 29.87], [-4.34, -6.38, 29.87], [-6.94, -5.4, 29.86], [-5.68, -1.62, 27.57], [-8.09, -6.41, 27.55], [-3.08, -2.61, 27.57], [-3.13, -5.42, 27.53], [-6.88, -5.2, 25.34], [-4.44, -6.49, 25.37], [-6.87, -2.37, 25.12], [-2.06, -1.72, 25.12], [-2.92, -6.31, 22.77], [-2.12, -3.58, 23.14], [-7.16, -6.15, 22.81], [-5.19, -1.44, 23.02]], "relaxed_positions_A": [[-7.4, -3.77, 7.9], [-7.55, -5.03, 8.74], [-6.29, -5.03, 9.63], [-6.29, -3.77, 10.52], [-7.55, -3.78, 11.41], [-7.55, -5.03, 12.29], [-6.29, -5.03, 13.18], [-6.29, -3.77, 14.07], [-7.55, -3.77, 14.96], [-7.55, -5.03, 15.85], [-6.29, -5.03, 16.74], [-6.3, -3.76, 17.63], [-7.55, -3.77, 18.57], [-7.52, -5.03, 19.49], [-6.18, -5.03, 20.29], [-5.71, -3.77, 20.97], [-7.8, -3.77, 6.88], [-6.39, -3.78, 7.65], [-7.4, -1.26, 7.9], [-7.55, -2.52, 8.74], [-6.29, -2.52, 9.63], [-6.29, -1.26, 10.52], [-7.55, -1.26, 11.41], [-7.55, -2.52, 12.29], [-6.29, -2.52, 13.18], [-6.29, -1.26, 14.07], [-7.55, -1.26, 14.96], [-7.55, -2.52, 15.85], [-6.29, -2.52, 16.74], [-6.29, -1.24, 17.65], [-7.55, -1.26, 18.57], [-7.54, -2.52, 19.48], [-6.24, -2.49, 20.37], [-6.26, -1.28, 21.24], [-7.8, -1.26, 6.88], [-6.39, -1.26, 7.65], [-4.88, -3.77, 7.9], [-5.04, -5.03, 8.74], [-3.78, -5.03, 9.63], [-3.77, -3.77, 10.52], [-5.03, -3.78, 11.41], [-5.03, -5.03, 12.29], [-3.77, -5.03, 13.18], [-3.77, -3.77, 14.07], [-5.03, -3.77, 14.96], [-5.03, -5.03, 15.85], [-3.77, -5.03, 16.74], [-3.77, -3.78, 17.61], [-5.03, -3.75, 18.47], [-5.03, -5.04, 19.27], [-3.87, -5.04, 20.26], [-4.28, -3.78, 20.98], [-5.28, -3.77, 6.88], [-3.88, -3.78, 7.65], [-4.88, -1.26, 7.9], [-5.04, -2.52, 8.74], [-3.78, -2.52, 9.63], [-3.77, -1.26, 10.52], [-5.03, -1.26, 11.41], [-5.03, -2.52, 12.29], [-3.77, -2.52, 13.18], [-3.77, -1.26, 14.07], [-5.03, -1.26, 14.96], [-5.03, -2.52, 15.85], [-3.77, -2.52, 16.74], [-3.78, -1.25, 17.61], [-5.03, -1.21, 18.52], [-5.01, -2.43, 19.37], [-3.77, -2.53, 20.28], [-3.24, -1.27, 20.98], [-5.28, -1.26, 6.88], [-3.88, -1.26, 7.65], [-7.4, -6.29, 7.9], [-7.55, -7.55, 8.74], [-6.29, -7.55, 9.63], [-6.29, -6.29, 10.52], [-7.55, -6.29, 11.41], [-5.03, 0.0, 12.29], [-3.77, 0.0, 13.18], [-6.29, -6.29, 14.07], [-7.55, -6.29, 14.96], [-5.03, 0.0, 15.85], [-3.77, 0.0, 16.74], [-6.3, -6.29, 17.61], [-7.54, -6.28, 18.57], [-7.52, -7.52, 19.49], [-6.19, -7.53, 20.29], [-5.8, -6.28, 21.12], [-7.8, -6.29, 6.88], [-6.39, -6.29, 7.65], [-2.37, -3.77, 7.9], [-2.52, -5.03, 8.74], [-8.81, -5.03, 9.63], [-8.81, -3.77, 10.52], [-2.52, -3.78, 11.41], [-2.52, -5.03, 12.29], [-8.81, -5.03, 13.18], [-1.26, -3.77, 14.07], [-2.52, -3.77, 14.96], [-2.52, -5.03, 15.85], [-8.81, -5.03, 16.74], [-8.8, -3.79, 17.64], [-2.52, -3.82, 18.51], [-2.55, -5.05, 19.45], [-8.84, -5.02, 20.42], [-1.29, -3.76, 21.22], [-2.76, -3.77, 6.88], [-1.36, -3.78, 7.65], [-2.37, -1.26, 7.9], [-2.52, -2.52, 8.74], [-1.26, -2.52, 9.63], [-1.26, -1.26, 10.52], [-2.52, -1.26, 11.41], [-2.52, -2.52, 12.29], [-1.26, -2.52, 13.18], [-1.26, -1.26, 14.07], [-2.52, -1.26, 14.96], [-2.52, -2.52, 15.85], [-1.26, -2.52, 16.74], [-1.25, -1.27, 17.63], [-2.52, -1.28, 18.48], [-2.53, -2.6, 19.36], [-1.31, -2.56, 20.36], [-1.83, -1.27, 20.98], [-2.76, -1.26, 6.88], [-1.36, -1.26, 7.65], [-4.88, -6.29, 7.9], [-5.04, -7.55, 8.74], [-3.78, -7.55, 9.63], [-3.77, -6.29, 10.52], [-5.03, -6.29, 11.41], [-2.52, 0.0, 12.29], [-1.26, 0.0, 13.18], [-3.77, -6.29, 14.07], [-5.03, -6.29, 14.96], [-2.52, 0.0, 15.85], [-1.26, 0.0, 16.74], [-3.76, -6.3, 17.61], [-5.03, -6.29, 18.43], [-5.04, -7.54, 19.28], [-3.88, -7.56, 20.28], [-4.22, -6.29, 21.08], [-5.28, -6.29, 6.88], [-3.88, -6.29, 7.65], [-2.37, -6.29, 7.9], [-2.52, -7.55, 8.74], [-8.81, -7.55, 9.63], [-8.81, -6.29, 10.52], [-2.52, -6.29, 11.41], [0.0, 0.0, 12.29], [-6.29, 0.0, 13.18], [-8.81, -6.29, 14.07], [-2.52, -6.29, 14.96], [0.0, 0.0, 15.85], [-6.29, 0.0, 16.74], [-8.81, -6.29, 17.66], [-2.52, -6.31, 18.57], [-0.02, -0.01, 19.49], [-6.3, 0.0, 20.45], [-8.83, -6.27, 21.31], [-2.76, -6.29, 6.88], [-8.91, -6.29, 7.65], [-6.97, -5.52, 43.81], [-4.6, -6.91, 43.04], [-7.43, -2.88, 43.06], [-1.96, -1.72, 44.33], [-3.12, -5.31, 41.42], [-2.7, -2.45, 41.77], [-8.14, -6.5, 41.48], [-5.48, -1.75, 41.43], [-1.87, -1.67, 39.2], [-6.84, -2.66, 39.17], [-4.35, -6.41, 39.16], [-6.94, -5.42, 39.16], [-5.68, -1.65, 36.87], [-8.1, -6.43, 36.85], [-3.09, -2.64, 36.86], [-3.13, -5.45, 36.83], [-6.91, -5.44, 34.55], [-4.33, -6.43, 34.53], [-6.86, -2.64, 34.52], [-1.91, -1.65, 34.52], [-3.17, -5.42, 32.22], [-3.07, -2.66, 32.21], [-8.12, -6.41, 32.22], [-5.65, -1.67, 32.19], [-1.87, -1.67, 29.91], [-6.84, -2.66, 29.89], [-4.35, -6.41, 29.88], [-6.94, -5.42, 29.88], [-5.68, -1.65, 27.58], [-8.1, -6.43, 27.57], [-3.09, -2.64, 27.58], [-3.13, -5.45, 27.54], [-6.96, -5.17, 25.33], [-4.57, -6.5, 25.44], [-6.89, -2.32, 25.11], [-2.09, -1.74, 25.12], [-2.95, -6.34, 22.79], [-2.33, -3.6, 23.06], [-7.17, -6.16, 22.8], [-5.16, -1.43, 23.05]], "largest_force_eV_per_A": 0.123}, "notes_on_the_results": {"warnings": ["Alone, the slab of C has states deep in its gap, as a face that isn't fully reconstructed does. Its bare levels, the dipole and the work may therefore be far from a real surface's, and so may the line-up where the crystals hardly bond.", "The joined cell has next to no gap in r²SCAN, so the offsets depend on how the states there are filled.", "The joined cell has rearranged, moving an atom of Ag in AgInTe₂ by 1.2 Å, and another search could end elsewhere.", "Alone, the slab of C has rearranged, moving an atom of C by 1.3 Å. Its bare levels are that slab's, and the work is measured against it."]}, "run_times": ["structure search with the learned potential PET-MAD and D3 (202 atoms): 880 s on 16 vCPUs (AMD EPYC).", "r²SCAN+rVV10 potentials and edges of a bulk crystal in our DFT code, 2 runs (2 to 8 atoms): 6 to 7 s each on 16 vCPUs (AMD EPYC).", "HSE06 band edges of a bulk crystal in our DFT code, 2 runs (2 to 8 atoms): 4 to 16 s each on 16 vCPUs (AMD EPYC).", "r²SCAN+rVV10 relaxation of a slab in our DFT code, 3 runs (40 to 202 atoms): 101 to 1,221 s each on 16 vCPUs (AMD EPYC, Intel Xeon).", "r²SCAN+rVV10 single point of a slab in our DFT code, 3 runs (40 to 202 atoms): 49 to 281 s each on 16 vCPUs (AMD EPYC, Intel Xeon)."]}